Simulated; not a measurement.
{"material": "R-3m Ba₃Nb₂O₈(0001) on P6₃mc AlN(10-10)", "family": "junctions of semiconductors and insulators", "design": {"substrate": "AlN", "film": "Ba3Nb2O8", "fit": 1}, "method": "One abrupt interface between two stoichiometric slabs in vacuum, at 0 K, with the film strained to the substrate. The bulk runs that line the slabs up are on that build too, but HSE06's edges are from an earlier one, and keep the places that they have there against the middle of r²SCAN+rVV10's gap. Indices are on the axes of each space group's standard setting. Each crystal was relaxed beforehand in r²SCAN+rVV10 in VASP. The learned potential PET-MAD ranked its faces and endings, and with D3 chose the arrangement, and but for magnetic metals and some other magnets set the film's thinning and inner displacements and each slab's far face, which DFT holds as they are. On earlier builds of our DFT code (PAW, 480 eV, dipole correction), r²SCAN+rVV10 first relaxed up to 6 Å on each side of the interface, and the same atoms of each slab alone, for up to three pairs of endings. The values are those of the pair with the highest work of separation less the cost of its two cuts, which is the potential's less what the bare slabs gain in DFT. Band edges are those of the unstrained bulk crystals in HSE06, plus any spin–orbit shift, lined up by the atoms' potentials in each slab's middle, and followed to the interface along any field there. The spin–orbit shifts of Ba₃Nb₂O₈ are from r²SCAN in VASP.", "check_against_measurements": {"summary": "The valence offsets were compared with published measurements on 103 pairs, whatever face was measured, and the conduction offsets on 40, many of them derived from measured gaps. They were 0.91 and 0.93 eV off (root mean square). Half of the valence offsets were within 0.38 eV, but 19 missed by over 1 eV, and the worst by 3.9 eV. Sorted afterwards, those with a face that is said to be made neutral by a partly filled plane, or with a warning of a field, did no better than predicting no change, and those with a gap of over 6 eV were about 1.2 eV off. The work and the dipole are unchecked. About a fifth of the library was added after this comparison: most of its magnets, ordered alloys and semimetals, every crystal of over 24 atoms, and those with Pr, Nd or a noble gas.", "properties": {"valence offset": {"bar": "missed, with a mean error in a change of 0.92 eV, against a bar of 0.35 and 1.76 for predicting no change", "least_change_taken_as_resolved": "0.95 eV"}, "conduction offset": {"bar": "missed, with a mean error in a change of 0.70 eV, against a bar of 0.35 and 1.42 for predicting no change", "least_change_taken_as_resolved": "0.95 eV"}}}, "known_limit": "Our DFT code often warns that a k-mesh, which is shifted off Γ, lacks the crystal's symmetry. For 107 bulk crystals with that warning, the HSE06 gaps were within 0.1 eV of VASP's. Its effect on the slabs is untested.", "warnings": ["Nothing tests how far the two crystals would react in time, or whether this interface could be grown. Other faces, endings or oxygen contents can give very different values."], "caution": "Some of these results are doubtful; see the notes after them.", "substrate": {"formula": "AlN", "space_group": "P6_3mc", "lattice_lengths_A": [3.102, 3.102, 4.972], "face": "(10-10)", "cells_in_the_ending": 1, "outer_planes_before_relaxing": "AlN, AlN at 0.9 Å, AlN at 2.7 Å", "on_the_relaxed_bare_face": "each element's outermost atom lies at a depth of 0.0 Å for N and 0.2 Å for Al", "hse06_gap_eV": 5.64, "r2scan_rvv10_gap_without_spin_orbit_coupling_eV": 4.91, "spin_orbit_coupling_included": false, "bare_ionisation_energy_eV": 6.83, "bare_electron_affinity_eV": 1.18}, "film": {"formula": "Ba3Nb2O8", "space_group": "R-3m", "lattice_lengths_A": [6.006, 6.006, 21.349], "face": "(0001)", "cells_in_the_ending": 1, "outer_planes_before_relaxing": "Ba, O₃ at 0.7 Å, Nb at 1.3 Å, O at 2.6 Å", "on_the_relaxed_bare_face": "each element's outermost atom lies at a depth of 0.0 Å for Ba, 0.4 Å for O and 1.2 Å for Nb", "note": "The lattice lengths are the unstrained crystal's, and the bare levels the strained film's.", "hse06_gap_eV": 6.19, "r2scan_rvv10_gap_without_spin_orbit_coupling_eV": 5.23, "spin_orbit_coupling_included": true, "bare_ionisation_energy_eV": 5.44, "bare_electron_affinity_eV": -0.75}, "fit": "1 cell of Ba₃Nb₂O₈(0001) on 2 of AlN(10-10), with [1-210] along [1-21-3], in 30.8 Å² and 95 atoms; the film is strained by +3.3% and −4.4% in the plane and +0.6% along its normal", "values": {"valence_offset_eV": -3.36, "conduction_offset_eV": -2.82, "work_of_separation_J_per_m2": 1.79, "shortest_distance_across_A": 1.94, "interface_dipole_eV": -4.75, "alignment": "staggered (type II), with the lower conduction edge in Ba₃Nb₂O₈ and the higher valence edge in AlN"}, "standard_errors": {}, "definitions": {"valence_offset_eV": "The film's valence edge less the substrate's.", "conduction_offset_eV": "The film's conduction edge less the substrate's.", "work_of_separation_J_per_m2": "The energy to part the interface into two relaxed slabs, with the film still strained.", "shortest_distance_across_A": "The shortest distance between an atom of the substrate and one of the film.", "interface_dipole_eV": "How far joining raises the film's levels against the substrate's, from where a common vacuum level puts them."}, "search": ["the learned potential PET-MAD, with D3's dispersion, relaxed 32 placings, and has a work of separation of 1.88 J/m² for this one", "AlN ends, before relaxing and in one cell of its face, in AlN, AlN at 0.9 Å, AlN at 2.7 Å", "Ba₃Nb₂O₈ ends, before relaxing and in one cell of its face, in Ba, O₃ at 0.7 Å, Nb at 1.3 Å, O at 2.6 Å"], "other_endings": [], "bonding": "shortest distance across 1.94 Å (O–Al, the film's atom first); contacts within 1.17 times their covalent radii and 0.7 Å of both atoms' shortest: O–Al 6.5 per nm² at 1.94–1.95 Å, Ba–N 6.5 per nm² at 2.60–2.63 Å, Ba–Al 3.2 per nm² at 2.98 Å", "structure": {"cell_A": [[3.102, 4.972, 0.0], [-3.102, 4.972, 0.0], [0.0, 0.0, 51.84]], "symbols": "Al N Al N Al N Al N Al N Al N Al N Al N Al N Al N Al N Al N Al N Al N Al N Al N Al N Al N Al N Al N Al N Al N Al N Al N Al N Al N Al N Al N Ba O O O Nb O Ba O Nb O O O Ba Ba O O O Nb O Ba O Nb O O O Ba Ba O O O Nb O Ba O Nb O O O Ba", "substrate_atoms": 56, "positions_from_the_learned_potential_A": [[-0.0, 9.81, 6.75], [-0.0, 8.06, 6.55], [1.55, 2.5, 7.32], [-1.55, 5.58, 7.38], [1.55, 4.95, 9.23], [1.55, 3.06, 9.19], [-0.0, 2.49, 10.07], [-0.0, 0.59, 10.08], [-0.0, 9.94, 11.87], [-0.0, 8.04, 11.87], [-1.55, 7.45, 12.77], [-1.55, 5.55, 12.77], [1.55, 4.96, 14.56], [1.55, 3.07, 14.56], [0.0, 2.48, 15.45], [0.0, 0.58, 15.45], [-0.0, 9.94, 17.24], [-0.0, 8.04, 17.24], [-1.55, 7.45, 18.14], [-1.55, 5.55, 18.14], [1.54, 4.97, 19.92], [1.56, 3.07, 19.94], [0.0, 2.49, 20.83], [0.0, 0.6, 20.75], [0.01, 0.01, 22.52], [0.01, 8.05, 22.66], [-1.54, 7.39, 23.46], [-1.58, 5.56, 23.41], [-0.0, 4.84, 6.75], [-0.0, 3.09, 6.55], [-1.55, 2.5, 7.32], [1.55, 5.58, 7.38], [-1.55, 4.95, 9.23], [-1.55, 3.06, 9.19], [-0.0, 7.46, 10.07], [-0.0, 5.56, 10.08], [-0.0, 4.96, 11.87], [-0.0, 3.07, 11.87], [1.55, 7.45, 12.77], [1.55, 5.55, 12.77], [-1.55, 4.96, 14.56], [-1.55, 3.07, 14.56], [0.0, 7.45, 15.45], [0.0, 5.55, 15.45], [-0.0, 4.96, 17.24], [-0.0, 3.07, 17.24], [1.55, 7.45, 18.14], [1.55, 5.55, 18.14], [-1.54, 4.97, 19.92], [-1.55, 3.07, 19.94], [0.0, 7.43, 20.84], [0.0, 5.54, 20.81], [0.0, 4.98, 22.67], [0.0, 3.07, 22.65], [1.55, 7.37, 23.46], [1.59, 5.55, 23.41], [-0.02, 6.83, 45.29], [1.32, 4.67, 44.52], [0.49, 1.82, 44.8], [-1.62, 3.97, 44.76], [0.01, 3.43, 44.06], [-0.18, 6.84, 42.85], [-3.01, 5.12, 42.62], [-0.19, 3.2, 42.24], [-0.02, 6.72, 41.01], [-1.53, 5.82, 40.39], [-0.08, 8.42, 40.36], [1.53, 5.91, 40.39], [-0.01, 3.4, 39.69], [-0.02, 0.12, 38.27], [-1.61, 2.68, 37.56], [0.04, 5.05, 37.6], [1.54, 2.59, 37.57], [-0.01, 6.76, 36.94], [-0.03, 0.17, 35.7], [-0.02, 3.42, 35.4], [-0.02, 6.66, 35.1], [-0.02, 0.08, 33.86], [1.58, 4.17, 33.23], [-0.08, 1.79, 33.2], [-1.57, 4.25, 33.23], [-0.01, 6.72, 32.53], [-0.02, 3.44, 31.11], [-1.61, 5.99, 30.4], [0.04, 8.36, 30.44], [1.54, 5.91, 30.41], [-0.02, 0.12, 29.77], [-0.03, 2.56, 28.04], [0.02, 6.91, 28.28], [-0.12, 9.51, 28.03], [-0.02, 3.36, 26.36], [-1.48, 2.77, 25.34], [-0.17, 5.14, 26.54], [1.47, 2.84, 25.33], [0.03, 0.1, 25.54]], "relaxed_positions_A": [[-0.0, 9.81, 6.75], [-0.0, 8.06, 6.55], [1.55, 2.5, 7.32], [-1.55, 5.58, 7.38], [1.55, 4.95, 9.23], [1.55, 3.06, 9.19], [-0.0, 2.49, 10.07], [-0.0, 0.59, 10.08], [0.0, 9.94, 11.87], [0.0, 8.04, 11.87], [-1.55, 7.45, 12.77], [-1.55, 5.55, 12.77], [1.55, 4.96, 14.56], [1.55, 3.07, 14.56], [0.0, 2.48, 15.45], [0.0, 0.58, 15.45], [0.0, 9.94, 17.24], [0.0, 8.04, 17.24], [-1.55, 7.45, 18.14], [-1.55, 5.55, 18.14], [1.54, 4.96, 19.92], [1.56, 3.06, 19.95], [0.0, 2.49, 20.84], [0.0, 0.59, 20.76], [0.01, 0.01, 22.52], [0.0, 8.05, 22.68], [-1.55, 7.38, 23.48], [-1.58, 5.56, 23.43], [-0.0, 4.84, 6.75], [-0.0, 3.09, 6.55], [-1.55, 2.5, 7.32], [1.55, 5.58, 7.38], [-1.55, 4.95, 9.23], [-1.55, 3.06, 9.19], [-0.0, 7.46, 10.07], [-0.0, 5.56, 10.08], [0.0, 4.96, 11.87], [0.0, 3.07, 11.87], [1.55, 7.45, 12.77], [1.55, 5.55, 12.77], [-1.55, 4.96, 14.56], [-1.55, 3.07, 14.56], [0.0, 7.45, 15.45], [0.0, 5.55, 15.45], [0.0, 4.96, 17.24], [0.0, 3.07, 17.24], [1.55, 7.45, 18.14], [1.55, 5.55, 18.14], [-1.54, 4.96, 19.92], [-1.55, 3.06, 19.95], [0.0, 7.43, 20.84], [0.0, 5.54, 20.83], [0.0, 4.97, 22.67], [-0.0, 3.07, 22.67], [1.55, 7.36, 23.48], [1.59, 5.54, 23.43], [-0.04, 6.89, 45.25], [1.3, 4.73, 44.48], [0.47, 1.89, 44.75], [-1.63, 4.03, 44.72], [-0.01, 3.5, 44.02], [-0.2, 6.9, 42.81], [-3.03, 5.19, 42.58], [-0.21, 3.26, 42.2], [-0.04, 6.79, 40.97], [-1.54, 5.89, 40.35], [-0.1, 8.49, 40.32], [1.51, 5.97, 40.35], [-0.03, 3.47, 39.65], [-0.04, 0.19, 38.23], [-1.63, 2.74, 37.52], [0.03, 5.11, 37.56], [1.52, 2.65, 37.52], [-0.03, 6.82, 36.9], [-0.04, 0.23, 35.66], [-0.03, 3.49, 35.36], [-0.04, 6.72, 35.06], [-0.04, 0.15, 33.82], [1.56, 4.23, 33.19], [-0.1, 1.86, 33.16], [-1.59, 4.31, 33.19], [-0.03, 6.78, 32.49], [-0.04, 3.5, 31.07], [-1.63, 6.06, 30.36], [0.03, 8.43, 30.4], [1.52, 5.97, 30.36], [-0.04, 0.19, 29.71], [-0.06, 2.55, 28.11], [0.02, 6.94, 28.23], [-0.18, 9.54, 27.99], [-0.02, 3.33, 26.41], [-1.48, 2.75, 25.39], [-0.19, 5.11, 26.57], [1.46, 2.82, 25.38], [0.03, 0.07, 25.5]], "largest_force_eV_per_A": 0.015}, "notes_on_the_results": {"warnings": [""]}, "run_times": ["structure search with the learned potential PET-MAD and D3 (95 atoms): 199 s on 16 vCPUs (Intel Xeon).", "r²SCAN+rVV10 potentials and edges of a bulk crystal in our DFT code, 2 runs (4 to 13 atoms): 4 to 6 s each on 16 vCPUs (AMD EPYC).", "HSE06 band edges of a bulk crystal in our DFT code, 2 runs (4 to 13 atoms): 8 to 11 s each on 16 vCPUs (AMD EPYC, Intel Xeon).", "r²SCAN+rVV10 relaxation of a slab in our DFT code, 3 runs (95 atoms): 1,567 to 1,995 s each on 16 vCPUs (Intel Xeon).", "r²SCAN+rVV10 single point of a slab in our DFT code, 3 runs (39 to 95 atoms): 29 to 91 s each on 16 vCPUs (Intel Xeon).", "r²SCAN+rVV10 relaxation of a slab in our DFT code, 2 runs (39 to 56 atoms): 47 to 70 s each on 16 vCPUs (Intel Xeon).", "r²SCAN+rVV10 single point of a slab in our DFT code, 4 runs (39 to 95 atoms): 66 to 291 s each on 8 vCPUs (Intel Xeon).", "potentials and band edges of a bulk crystal in our DFT code, in r²SCAN+rVV10, 2 runs (4 to 13 atoms): 7 to 9 s each on 16 vCPUs (Intel Xeon).", "r²SCAN+rVV10 relaxation of a slab in our DFT code (95 atoms): 123 s on 16 vCPUs (AMD EPYC).", "HSE06 band edges of AlN, at listed points and over the zone, in our DFT code (4 atoms): 10 s on 16 vCPUs (AMD EPYC).", "HSE06 band edges of Ba₃Nb₂O₈, at listed points and over the zone, in our DFT code (13 atoms): 20 s on 16 vCPUs (AMD EPYC)."]}